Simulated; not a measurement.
{"property": "nucleation of a metal on a surface: a small cluster, flat against heaped", "metal": "Zn", "atoms": 5, "substrate": "Ta(110)", "series": ["Zn clusters on Ta(110), by the number of atoms", "Clusters of 5 atoms on Ta(110), by the metal", "Clusters of 5 Zn atoms, by the substrate"], "slab": "The slab was cut from the bulk crystal, and its lowest 48 atoms are held. Its cell has 96 atoms.", "method": "Plane-wave PAW DFT, with a dipole correction, a 3×3 k-mesh and 0.15 eV of Gaussian smearing, from which the energies are extrapolated to none. r²SCAN+rVV10 (cutoff 450 eV) chose the structures. RPBE (420 eV) and PBEsol (420 eV) relaxed those again wherever they give a value, with no wider search. Each of these has its own lattice constant. In the DFT code each final energy had a search for lower electronic states with collinear spins, which doesn't try every magnetic order. There is no spin–orbit, zero-point or thermal term, and no vibrations were calculated. The free atom is in each method's lowest state, which needn't be the real atom's.", "search": "The learned potentials PET-MAD-S v1.6.0 and PET-OMat-S v1.0.0 (with D3) relaxed 200 random, grown and altered starts, and any that split or came within 4.3 Å of its periodic image was dropped. r²SCAN+rVV10 at 450 eV on a 2×2 k-mesh shifted off Γ began to relax 17 of their low structures, and went on with 6, of which 3 had the full settings. A potential also chose some of the relaxations' steps, but every structure here ends on DFT's own forces (at most 0.06 eV/Å, or 0.08 in the other relaxed methods).", "definitions": "A cluster is heaped if an atom sits on top of others, or stands over 1.2 Å above one and clearly further from the slab, so an upright one counts. Any other is called flat, and can be tilted, puckered or even three-dimensional. Either may be a saddle. One under which a bond of the slab has parted counts apart, as reacted. Reactions, alloying and defects weren't searched for. But for their difference, the energies are of the lower of flat and heaped, and a positive binding is a gain.", "known_errors": "This method missed our own marks against measurements. In r²SCAN+rVV10, dimers' binding on metals had a median error of 47% (0.09 eV; always guessing the measured median gives 34%), too strong in 6 of 14, with the right sign in 10 of 11 changes over 0.1 eV. Lone atoms' binding, nearly all on metals, had a median error of 26% (0.53 eV; always guessing the measured median gives 15%), too strong in 21 of 26, with the right sign in 48 of 62 changes over 0.1 eV. Whether the flat cluster of six is the lower gave the observed wetting in 50 of 59 pairs, and wrongly said 'wets' in 9 and 'does not wet' in 0, while guessing that metals alone are wetted gets 50. No nitride, silica or passivated face was among these. A search of twice the effort from another seed, on 25 random pairs of this sort, ended over 0.1 eV lower for 8 of 129 structures and as much higher for 1 (by at most 1.2 eV, or 11% of that one's binding against free atoms). It found 6 forms that the first hadn't, and missed 3. With a denser mesh (and a metal one layer thicker) or a wider sheet, the binding per atom of 12 clusters of four against free atoms moved by at most 0.09 eV (2%). Heaped less flat moved by at most 0.11 eV (10% of its mean size), but for one case whose new search missed the lowest heap, by 2.0 eV.", "energies_eV": {"heaped less flat, for the whole cluster (positive if flat is lower)": {"r²SCAN+rVV10": 0.67, "RPBE": 0.42, "PBEsol": 0.58}, "binding per atom, against lone adatoms": {"r²SCAN+rVV10": 0.1, "RPBE": 0.01, "PBEsol": 0.12}, "binding of the last atom, against a lone adatom": {"r²SCAN+rVV10": 0.13, "RPBE": -0.03, "PBEsol": 0.19}, "energy per atom over the bulk metal": {"r²SCAN+rVV10": -0.38, "RPBE": -0.45, "PBEsol": -0.33}, "binding per atom, against free atoms": {"r²SCAN+rVV10": 2.07, "RPBE": 1.19, "PBEsol": 1.91}, "binding against two clusters, of 3 and 2 atoms": {"r²SCAN+rVV10": 0.2, "RPBE": 0.05, "PBEsol": 0.23}}, "agreement_on_the_sign": {"heaped less flat, for the whole cluster (positive if flat is lower)": "all 3 methods agree", "binding per atom, against lone adatoms": "too close to tell, as a value is within 0.04 eV of zero"}, "structures_in_r²SCAN+rVV10": {"surface_cell_ang": [[11.41, -8.07], [7.61, 10.76]], "flat": {"shape": "planar", "raised_atoms": 0, "distances_between_neighbours_ang": [2.64, 2.64, 2.64, 2.64], "each_atom's_nearest_in_the_slab_ang": ["Ta 2.65, Ta 2.68, Ta 2.79", "Ta 2.65, Ta 2.68, Ta 2.79", "Ta 2.65, Ta 2.68, Ta 2.79", "Ta 2.65, Ta 2.68, Ta 2.79", "Ta 2.66, Ta 2.66, Ta 3.05, Ta 3.05"], "heights_over_the_clean_slab's_highest_atom_but_H_ang": [2.03, 2.03, 2.03, 2.03, 1.97], "largest_move_of_a_slab_atom_but_H_ang": 0.25, "bader_charge_e": -1.3, "atoms'_Hirshfeld_moments_muB": [0.0, 0.0, 0.0, 0.0, 0.0], "moment_of_the_cell_muB": 0.0, "work_function_eV": 4.43, "binding_within_the_cluster_lifted_off_and_frozen_eV": 0.87, "binding_of_that_frozen_cluster_to_the_slab_eV": 9.48, "distance_to_its_periodic_image_ang": 9.7, "atoms_from_its_middle_ang": ["Zn 2.63 0.26 0.01", "Zn -0.64 2.56 0.01", "Zn 0.64 -2.56 0.01", "Zn -2.63 -0.26 0.01", "Zn 0.00 0.00 -0.05"], "nearest_slab_atoms_ang": ["Ta 1.94 -1.37 -1.96", "Ta -1.94 1.37 -1.96", "Ta -1.09 -1.54 -1.93", "Ta 1.09 1.54 -1.93", "Ta 0.00 4.17 -2.03", "Ta 3.93 1.39 -2.03", "Ta -3.93 -1.39 -2.03", "Ta 0.00 -4.17 -2.03", "Ta -2.83 4.04 -1.95", "Ta 2.83 -4.04 -1.95", "Ta -4.75 1.32 -1.95", "Ta 4.75 -1.32 -1.95"]}, "heaped": {"shape": "three-dimensional", "raised_atoms": 1, "distances_between_neighbours_ang": [2.43, 2.43, 2.56, 2.57, 2.69, 2.72, 3.19], "each_atom's_nearest_in_the_slab_ang": ["Ta 2.74, Ta 2.75, Ta 2.77", "Ta 2.71, Ta 2.77, Ta 2.91", "Ta 3.74", "Ta 2.73, Ta 2.74, Ta 2.82", "Ta 2.68, Ta 2.78, Ta 2.98"], "heights_over_the_clean_slab's_highest_atom_but_H_ang": [2.12, 2.18, 3.45, 2.15, 2.19], "largest_move_of_a_slab_atom_but_H_ang": 0.15, "bader_charge_e": -1.02, "atoms'_Hirshfeld_moments_muB": [0.0, 0.0, 0.0, 0.0, 0.0], "moment_of_the_cell_muB": 0.0, "work_function_eV": 4.65, "binding_within_the_cluster_lifted_off_and_frozen_eV": 1.02, "binding_of_that_frozen_cluster_to_the_slab_eV": 8.66, "distance_to_its_periodic_image_ang": 8.9, "atoms_from_its_middle_ang": ["Zn -1.03 1.72 -0.30", "Zn 1.68 1.53 -0.24", "Zn 0.06 0.00 1.03", "Zn 0.98 -1.83 -0.27", "Zn -1.68 -1.41 -0.23"], "nearest_slab_atoms_ang": ["Ta -1.59 0.09 -2.45", "Ta 1.50 -0.08 -2.41", "Ta -0.50 -2.69 -2.40", "Ta 0.42 2.71 -2.40", "Ta 2.39 -2.76 -2.42", "Ta -2.48 2.78 -2.41", "Ta 3.29 2.67 -2.37", "Ta -3.36 -2.64 -2.36"]}}, "lone_adatom": {"binding_against_the_free_atom_eV": {"r²SCAN+rVV10": 1.97, "RPBE": 1.18, "PBEsol": 1.79}, "in_r²SCAN+rVV10": {"each_atom's_nearest_in_the_slab_ang": ["Ta 2.67, Ta 2.67, Ta 2.83"], "heights_over_the_clean_slab's_highest_atom_but_H_ang": [2.01], "largest_move_of_a_slab_atom_but_H_ang": 0.08, "bader_charge_e": -0.22, "atoms'_Hirshfeld_moments_muB": [0.0], "moment_of_the_cell_muB": 0.0, "work_function_eV": 4.81}}, "free_atom's_unpaired_electrons": {"r²SCAN+rVV10": 0.0, "RPBE": 0.0, "PBEsol": 0.0}, "bulk_metal_cohesive_energy_eV": {"r²SCAN+rVV10": 1.69, "RPBE": 0.74, "PBEsol": 1.58}, "clean_slab_in_r²SCAN+rVV10": {"work_function_eV": 4.99}, "other_runs": "Those of the lone adatom, the clean slab and the other references are in this pair's record of two atoms, and each smaller cluster's in its own.", "run_times": ["search for a cluster's structures on the learned potential PET-MAD-S v1.6.0 (101 atoms): 418 s on 8 vCPUs (AMD EPYC).", "search for a cluster's structures on the learned potential PET-OMat-S v1.0.0 (101 atoms): 369 s on 8 vCPUs (AMD EPYC).", "r²SCAN+rVV10 points of a first look at a cluster (first steps chosen on PET-MAD-S v1.6.0, corrected to them), in the DFT code, 10 runs (101 atoms): 380 to 1,293 s each on 8 vCPUs (AMD EPYC 9755, Intel Xeon).", "r²SCAN+rVV10 points of a first look at a cluster (first steps chosen on PET-OMat-S v1.0.0, corrected to them), in the DFT code, 7 runs (101 atoms): 365 to 875 s each on 8 vCPUs (AMD EPYC, AMD EPYC 9755, Intel Xeon).", "r²SCAN+rVV10 points that relax a cluster (first steps chosen on PET-OMat-S v1.0.0, corrected to them), in the DFT code, 2 runs (101 atoms): 382 to 417 s each on 8 vCPUs (AMD EPYC 9755, Intel Xeon).", "r²SCAN+rVV10 points that relax a cluster (first steps chosen on PET-MAD-S v1.6.0, corrected to them), in the DFT code (101 atoms): 1,414 s on 8 vCPUs (AMD EPYC 9755).", "r²SCAN+rVV10 points that relax a cluster, with the search for lower states (first steps chosen on PET-OMat-S v1.0.0, corrected to them), in the DFT code, 2 runs (101 atoms): 1,382 to 3,193 s each on 32 vCPUs (AMD EPYC, Intel Xeon).", "r²SCAN+rVV10 points that relax a cluster, with the search for lower states (first steps chosen on PET-MAD-S v1.6.0, corrected to them), in the DFT code (101 atoms): 1,748 s on 32 vCPUs (Intel Xeon).", "RPBE points that relax a cluster, with the search for lower states (first steps chosen on PET-OMat-S v1.0.0, corrected to them), in the DFT code, 2 runs (101 atoms): 649 to 683 s each on 32 vCPUs (AMD EPYC, AMD EPYC 9755).", "PBEsol points that relax a cluster, with the search for lower states (first steps chosen on PET-OMat-S v1.0.0, corrected to them), in the DFT code, 2 runs (101 atoms): 392 to 541 s each on 32 vCPUs (AMD EPYC, AMD EPYC 9755).", "r²SCAN+rVV10 single points of a cluster lifted off its slab, with the search for lower states, in the DFT code, 2 runs (5 atoms): 42 to 59 s each on 8 vCPUs (AMD EPYC 9755)."]}